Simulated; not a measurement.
{"material": "R3m BaTiO₃(11-20) on F-43m ZnSe(110)", "family": "junctions of semiconductors and insulators", "design": {"substrate": "ZnSe", "film": "BaTiO3 R3m", "fit": 1}, "method": "One abrupt interface between two stoichiometric slabs in vacuum, at 0 K, with the film strained to the substrate. Indices are on the axes of each space group's standard setting. Each crystal was relaxed beforehand in r²SCAN+rVV10 in VASP. The learned potential PET-MAD ranked its faces and endings, and with D3 chose the arrangement, and but for magnetic metals and some other magnets set the film's thinning and inner displacements and each slab's far face, which DFT holds as they are. r²SCAN+rVV10 in our DFT code (PAW, 480 eV, dipole correction) relaxed up to 6 Å on each side of the interface, and the same atoms of each slab alone, for up to three pairs of endings. The values are those of the pair with the highest work of separation less the cost of its two cuts, which is the potential's less what the bare slabs gain in DFT. Band edges are those of the unstrained bulk crystals in HSE06, plus any spin–orbit shift from r²SCAN in VASP, lined up by the atoms' potentials in each slab's middle, and followed to the interface along any field there.", "check_against_measurements": {"summary": "The valence offsets were compared with published measurements on 103 pairs, whatever face was measured, and the conduction offsets on 40, many of them derived from measured gaps. They were 0.91 and 0.93 eV off (root mean square). Half of the valence offsets were within 0.38 eV, but 19 missed by over 1 eV, and the worst by 3.9 eV. Sorted afterwards, those with a face that is said to be made neutral by a partly filled plane, or with a warning of a field, did no better than predicting no change, and those with a gap of over 6 eV were about 1.2 eV off. The work and the dipole are unchecked. About a fifth of the library was added after this comparison: most of its magnets, ordered alloys and semimetals, every crystal of over 24 atoms, and those with Pr, Nd or a noble gas.", "properties": {"valence offset": {"bar": "missed, with a mean error in a change of 0.92 eV, against a bar of 0.35 and 1.76 for predicting no change", "least_change_taken_as_resolved": "0.95 eV"}, "conduction offset": {"bar": "missed, with a mean error in a change of 0.70 eV, against a bar of 0.35 and 1.42 for predicting no change", "least_change_taken_as_resolved": "0.95 eV"}}}, "known_limit": "Our DFT code often warns that a k-mesh, which is shifted off Γ, lacks the crystal's symmetry. For 107 bulk crystals with that warning, the HSE06 gaps were within 0.1 eV of VASP's. Its effect on the slabs is untested.", "warnings": ["Nothing tests how far the two crystals would react in time, or whether this interface could be grown. Other faces, endings or oxygen contents can give very different values."], "caution": "Some of these results are doubtful; see the notes after them.", "substrate": {"formula": "ZnSe", "space_group": "F-43m", "lattice_lengths_A": [5.645, 5.645, 5.645], "face": "(110)", "cells_in_the_ending": 1, "outer_planes_before_relaxing": "ZnSe, ZnSe at 2.0 Å", "on_the_relaxed_bare_face": "each element's outermost atom lies at a depth of 0.0 Å for Se and 0.6 Å for Zn", "hse06_gap_eV": 2.34, "r2scan_rvv10_gap_without_spin_orbit_coupling_eV": 1.87, "spin_orbit_coupling_included": true, "bare_ionisation_energy_eV": 6.18, "bare_electron_affinity_eV": 3.84}, "film": {"formula": "BaTiO3", "space_group": "R3m", "lattice_lengths_A": [5.654, 5.654, 6.944], "face": "(11-20)", "cells_in_the_ending": 1, "outer_planes_before_relaxing": "O, BaTiO at 1.4 Å, O₂ at 2.8 Å (the cut goes through a plane of O₂, and leaves it partly filled, with O)", "on_the_relaxed_bare_face": "each element's outermost atom lies at a depth of 0.0 Å for O, 1.0 Å for Ba and 1.2 Å for Ti", "note": "The lattice lengths are the unstrained crystal's, and the bare levels the strained film's.", "hse06_gap_eV": 3.67, "r2scan_rvv10_gap_without_spin_orbit_coupling_eV": 2.6, "spin_orbit_coupling_included": true, "bare_ionisation_energy_eV": 7.09, "bare_electron_affinity_eV": 3.42}, "fit": "1 cell of BaTiO₃(11-20) on 1 of ZnSe(110), with [1-10-1] along [1-10], in 22.5 Å² and 55 atoms; the film is strained by −0.2% and −0.4% in the plane and +0.7% along its normal", "values": {"valence_offset_eV": -2.89, "conduction_offset_eV": -1.57, "work_of_separation_J_per_m2": 1.04, "shortest_distance_across_A": 2.01, "interface_dipole_eV": -1.98, "alignment": "staggered (type II), with the lower conduction edge in BaTiO₃ and the higher valence edge in ZnSe"}, "standard_errors": {}, "definitions": {"valence_offset_eV": "The film's valence edge less the substrate's.", "conduction_offset_eV": "The film's conduction edge less the substrate's.", "work_of_separation_J_per_m2": "The energy to part the interface into two relaxed slabs, with the film still strained.", "shortest_distance_across_A": "The shortest distance between an atom of the substrate and one of the film.", "interface_dipole_eV": "How far joining raises the film's levels against the substrate's, from where a common vacuum level puts them."}, "search": ["the learned potential PET-MAD, with D3's dispersion, relaxed 32 placings, and has a work of separation of 1.10 J/m² for this one", "ZnSe ends, before relaxing and in one cell of its face, in ZnSe, ZnSe at 2.0 Å", "BaTiO₃ ends, before relaxing and in one cell of its face, in O, BaTiO at 1.4 Å, O₂ at 2.8 Å (the cut goes through a plane of O₂, and leaves it partly filled, with O)"], "other_endings": [], "bonding": "shortest distance across 2.01 Å (O–Zn, the film's atom first); contacts within 1.17 times their covalent radii and 0.7 Å of both atoms' shortest: O–Zn 4.4 per nm² at 2.01 Å, Ba–Se 4.4 per nm² at 3.24 Å", "structure": {"cell_A": [[3.991, 0.0, 0.0], [0.0, 5.645, 0.0], [0.0, 0.0, 53.76]], "symbols": "Zn Se Zn Se Zn Se Zn Se Zn Se Zn Se Zn Se Zn Se Zn Se Zn Se O Ba Ti O O O Ba Ti O O O Ba Ti O O O Ba Ti O O O Ba Ti O O O Ba Ti O O O Ba Ti O O", "substrate_atoms": 20, "positions_from_the_learned_potential_A": [[1.99, 3.24, 7.86], [3.99, 4.36, 7.23], [0.0, 5.63, 9.3], [2.0, 1.41, 9.4], [2.0, 2.83, 11.4], [0.0, 4.25, 11.36], [0.0, 0.0, 13.37], [2.0, 1.41, 13.37], [2.0, 2.82, 15.36], [0.0, 4.23, 15.36], [0.0, 0.0, 17.36], [2.0, 1.41, 17.36], [2.0, 2.82, 19.36], [0.0, 4.23, 19.36], [3.99, 5.64, 21.37], [1.99, 1.41, 21.33], [1.99, 2.81, 23.34], [3.99, 4.22, 23.34], [3.99, 0.06, 25.27], [1.99, 1.48, 25.34], [3.91, 4.55, 46.53], [1.9, 3.15, 45.49], [3.88, 0.11, 45.27], [1.93, 0.48, 45.36], [3.91, 4.63, 43.86], [3.92, 1.89, 44.0], [1.88, 0.32, 42.49], [3.82, 3.05, 42.55], [1.95, 3.19, 42.54], [3.92, 1.81, 41.13], [3.92, 4.63, 41.09], [1.88, 3.12, 39.68], [3.83, 0.22, 39.68], [1.96, 0.36, 39.68], [3.92, 4.63, 38.28], [3.92, 1.81, 38.24], [1.88, 0.29, 36.84], [3.83, 3.04, 36.83], [1.96, 3.19, 36.84], [3.92, 1.81, 35.43], [3.92, 4.63, 35.4], [1.88, 3.12, 33.99], [3.83, 0.22, 33.99], [1.96, 0.36, 33.99], [3.92, 4.6, 32.6], [3.92, 1.78, 32.49], [1.88, 0.32, 31.2], [3.81, 3.06, 31.12], [1.96, 3.18, 31.13], [3.94, 1.9, 29.63], [3.92, 4.63, 29.78], [1.89, 3.22, 28.08], [3.83, 0.22, 28.48], [1.96, 0.45, 28.46], [3.95, 4.78, 27.03]], "relaxed_positions_A": [[1.99, 3.24, 7.86], [3.99, 4.36, 7.23], [0.0, 5.63, 9.3], [2.0, 1.41, 9.4], [2.0, 2.83, 11.4], [0.0, 4.25, 11.36], [0.0, 0.0, 13.37], [2.0, 1.41, 13.37], [2.0, 2.82, 15.36], [0.0, 4.23, 15.36], [0.0, 0.0, 17.36], [2.0, 1.41, 17.36], [2.0, 2.82, 19.36], [0.0, 4.23, 19.36], [3.99, 5.64, 21.36], [2.0, 1.41, 21.34], [2.0, 2.8, 23.35], [4.0, 4.22, 23.35], [3.99, 0.04, 25.27], [2.0, 1.46, 25.36], [3.9, 4.57, 46.51], [1.89, 3.17, 45.48], [3.88, 0.13, 45.26], [1.92, 0.49, 45.34], [3.91, 4.65, 43.85], [3.91, 1.91, 43.99], [1.88, 0.34, 42.48], [3.82, 3.07, 42.53], [1.94, 3.21, 42.53], [3.91, 1.83, 41.11], [3.91, 4.65, 41.08], [1.88, 3.14, 39.67], [3.82, 0.23, 39.67], [1.95, 0.38, 39.67], [3.91, 4.65, 38.27], [3.91, 1.83, 38.23], [1.88, 0.31, 36.82], [3.82, 3.06, 36.82], [1.95, 3.2, 36.82], [3.91, 1.83, 35.42], [3.91, 4.65, 35.38], [1.88, 3.14, 33.98], [3.82, 0.23, 33.97], [1.95, 0.38, 33.98], [3.91, 4.62, 32.6], [3.92, 1.79, 32.5], [1.87, 0.33, 31.19], [3.81, 3.07, 31.11], [1.95, 3.2, 31.13], [3.93, 1.92, 29.62], [3.91, 4.64, 29.79], [1.88, 3.24, 28.06], [3.83, 0.22, 28.47], [1.95, 0.45, 28.48], [3.93, 4.76, 27.04]], "largest_force_eV_per_A": 0.044}, "notes_on_the_results": {"warnings": ["The slab of BaTiO₃ carries a field, by which its levels are put 0.13 eV lower at the interface than in its middle. The values are less sure for that.", "BaTiO₃'s bare levels, and so the dipole, are those of its partly filled plane, and may be far from a real surface's. So may the line-up, where the crystals hardly bond."]}, "run_times": ["structure search with the learned potential PET-MAD and D3 (55 atoms): 152 s on 16 vCPUs (AMD EPYC).", "r²SCAN+rVV10 potentials and edges of a bulk crystal in our DFT code, 2 runs (2 to 5 atoms): 5 to 8 s each on 16 vCPUs (Intel Xeon).", "HSE06 band edges of a bulk crystal in our DFT code, 2 runs (2 to 5 atoms): 6 s each on 16 vCPUs (AMD EPYC).", "r²SCAN+rVV10 relaxation of a slab in our DFT code, 3 runs (20 to 55 atoms): 37 to 361 s each on 16 vCPUs (AMD EPYC, Intel Xeon).", "r²SCAN+rVV10 single point of a slab in our DFT code, 3 runs (20 to 55 atoms): 13 to 78 s each on 16 vCPUs (Intel Xeon)."]}